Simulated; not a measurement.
{"property": "energy of a planar fault in a random alloy", "host": "Ru", "host_structure": "hcp", "alloy": "Ru(1−x)Pt(x) at x = 0.167", "fault": "midpoint of the slip by 1/3[1 -1 0 0] on (0 0 0 1)", "series": ["The midpoint of the slip by 1/3[1 -1 0 0] on (0 0 0 1) in hcp Ru(1−x)Pt(x)"], "definition": "The energy is the excess over the same cell before it slips, for each unit of area. The midpoint lies at or near the top of the slip's barrier. It's the mean over six planes, each slipped in turn, with no atoms changing places, and so with no segregation. The alloy is taken as random, in the host's structure, and needn't be stable so.", "method": "r²SCAN, with plane waves and PAW, in a leaning periodic cell of 72 atoms with no vacuum, and one fault in its 13 Å. The cell is a special quasirandom one of our own making, with as many guests in each plane, annealed so that their pairs, and the changes in those on slipping, are near a random alloy's. Its volume and c/a and atoms were relaxed. After each slip the atoms and the cell's height relaxed again, with each atomic plane's centre held sideways. The plane waves faded out smoothly about a cutoff of 570 eV, with Gaussian smearing of 0.2 eV, and energies are taken to zero width. It was relaxed on 3×3×2 k-points, and its energy is on 6×6×4. The DFT code's search for lower electronic states ran on each final structure, on the coarser mesh, and included magnetic ones. PBEsol and RPBE repeated every slip as single points on r²SCAN's structures, at 360 and 360 eV. The structures were scaled by 0.996 for PBEsol and 1.011 for RPBE, which brings the pure host to that functional's own volume. There is no spin–orbit coupling, and no vibration or temperature. r²SCAN took 3 such cells, from different seeds, and the energy is their mean. The other methods took the first alone, and add r²SCAN's change from that to the mean. The details below are the first's.", "known_errors": "The energy of slip hasn't been checked against measurements. Denser k-meshes moved three metallic alloys' energies by about 2 mJ/m² or less, which is up to a third of a small one. Six pure metals in this short cell were within 3 mJ/m² of their own records, which is 16% for Ag. Dilute cells from different seeds can be alike, and then understate the error. ", "fault_energy_mJ_per_m2": {"r2SCAN": 774, "PBEsol": 811, "RPBE": 694}, "agreement": "The methods agree on the sign. They span 117, or 15% of their mean size.", "by_cell_r2SCAN_mJ_per_m2": [770, 775, 776], "by_slip_mJ_per_m2": {"r2SCAN": [772, 729, 789, 766, 777, 790], "PBEsol": [808, 770, 822, 803, 814, 827], "RPBE": [691, 655, 708, 686, 696, 708]}, "standard_deviation_of_single_slips_r2SCAN_mJ_per_m2": 22.5, "at_the_fault_r2SCAN": {"on_the_coarser_mesh_mJ_per_m2": 744, "expansion_along_the_normal_ang": 0.1, "bonds_across_a_plane": {"Pt–Pt": {"count": 0.7, "mean_ang": 2.678}, "Pt–Ru": {"count": 6.8, "mean_ang": 2.682}, "Ru–Ru": {"count": 17.0, "mean_ang": 2.687}}}, "before_the_slip_r2SCAN": {"a_ang": 2.719, "c_ang": 4.306, "a_over_the_host's": 1.0056, "bonds_in_the_cell": {"Pt–Pt": {"count": 12.0, "mean_ang": 2.743}, "Pt–Ru": {"count": 120.0, "mean_ang": 2.713}, "Ru–Ru": {"count": 300.0, "mean_ang": 2.682}}, "mean_bader_charges_e": {"Pt": -0.47, "Ru": 0.09}, "cell_ang": [[8.158, -4.71, 0.0], [0.0, 9.42, 0.0], [0.0, 0.0, 12.918]], "atoms_ang": ["Pt 1.369 0.802 1.070", "Ru 2.723 3.156 1.029", "Ru 4.089 0.789 1.137", "Ru 5.429 3.158 1.074", "Ru 6.806 0.743 1.096", "Pt -0.017 7.820 1.071", "Ru 1.357 5.465 1.081", "Ru 2.735 -1.591 1.105", "Ru 4.070 5.493 1.022", "Ru 5.459 -1.557 1.078", "Ru 6.776 -3.905 1.049", "Ru -0.013 3.161 1.079", "Ru 2.702 1.554 3.256", "Pt 4.047 3.906 3.191", "Ru 5.462 1.545 3.207", "Ru 6.836 3.929 3.242", "Ru -0.004 6.256 3.254", "Ru 1.354 -0.792 3.274", "Ru 2.670 6.301 3.208", "Ru 4.071 -0.776 3.235", "Pt 5.448 -3.112 3.214", "Ru 6.823 -0.774 3.232", "Ru 0.017 1.578 3.249", "Ru 1.338 3.924 3.234", "Ru 1.350 0.772 5.366", "Ru 2.673 3.125 5.385", "Ru 4.078 0.766 5.327", "Pt 5.465 3.134 5.381", "Ru 6.826 0.751 5.364", "Ru 0.023 7.840 5.387", "Ru 1.333 5.484 5.376", "Ru 2.703 -1.553 5.378", "Pt 4.055 5.534 5.418", "Ru 5.460 -1.539 5.412", "Ru 6.828 -3.906 5.396", "Ru -0.008 3.147 5.375", "Pt 2.710 1.570 7.519", "Ru 4.067 3.962 7.586", "Pt 5.476 1.561 7.554", "Ru 6.817 3.965 7.560", "Ru 0.029 6.267 7.539", "Ru 1.336 -0.810 7.491", "Ru 2.693 6.271 7.532", "Ru 4.086 -0.812 7.513", "Ru 5.462 -3.135 7.565", "Ru 6.821 -0.803 7.537", "Ru -0.037 1.576 7.509", "Ru 1.344 3.944 7.532", "Pt 1.333 0.795 9.707", "Ru 2.729 3.177 9.708", "Ru 4.112 0.800 9.698", "Ru 5.437 3.171 9.685", "Ru 6.830 0.756 9.696", "Ru -0.033 7.828 9.685", "Ru 1.350 5.470 9.687", "Pt 2.722 -1.595 9.668", "Ru 4.086 5.486 9.697", "Ru 5.479 -1.571 9.662", "Ru 6.780 -3.914 9.688", "Ru -0.006 3.162 9.687", "Ru 2.710 1.600 11.826", "Ru 4.067 3.949 11.836", "Pt 5.470 1.594 11.851", "Ru 6.802 3.962 11.817", "Ru 0.027 6.252 11.814", "Ru 1.336 -0.809 11.837", "Ru 2.694 6.250 11.871", "Pt 4.077 -0.801 11.864", "Ru 5.449 -3.148 11.835", "Ru 6.834 -0.805 11.837", "Ru -0.036 1.582 11.851", "Ru 1.355 3.929 11.839"]}, "run_times": ["r²SCAN relaxation of the perfect crystal, in the DFT code (2 atoms): 19 s on 8 vCPUs (AMD EPYC).", "r²SCAN relaxation and single point of the perfect alloy, in the DFT code, 3 runs (72 atoms): 980 to 1,037 s each on 16 vCPUs (AMD EPYC).", "r²SCAN relaxation and single point of the alloy, slipped on one plane, in the DFT code, 18 runs (72 atoms): 837 to 1,255 s each on 16 vCPUs (AMD EPYC).", "PBEsol search for the perfect crystal's volume, in the DFT code (2 atoms): 7 s on 8 vCPUs (AMD EPYC).", "PBEsol single points on r²SCAN's structures, in the DFT code, 7 runs (72 atoms): 198 to 255 s each on 16 vCPUs (AMD EPYC).", "RPBE search for the perfect crystal's volume, in the DFT code (2 atoms): 9 s on 8 vCPUs (AMD EPYC).", "RPBE single points on r²SCAN's structures, in the DFT code, 7 runs (72 atoms): 198 to 275 s each on 16 vCPUs (AMD EPYC)."]}